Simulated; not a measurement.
{"material": "P4₃2₁2 ZnP₂(001) on P-3m1 Nd₂O₂Se(0001)", "family": "junctions of semiconductors and insulators", "design": {"substrate": "Nd2O2Se", "film": "ZnP2", "fit": 1}, "method": "One abrupt interface between two stoichiometric slabs in vacuum, at 0 K, with the film strained to the substrate. Indices are on the axes of each space group's standard setting. Each crystal was relaxed beforehand in r²SCAN+rVV10 in VASP. The learned potential PET-MAD ranked its faces and endings, and with D3 chose the arrangement, and but for magnetic metals and some other magnets set the film's thinning and inner displacements and each slab's far face, which DFT holds as they are. r²SCAN+rVV10 in our DFT code (PAW, 480 eV, dipole correction) relaxed up to 6 Å on each side of the interface, and the same atoms of each slab alone, for up to three pairs of endings. The values are those of the pair with the highest work of separation less the cost of its two cuts, which is the potential's less what the bare slabs gain in DFT. Band edges are those of the unstrained bulk crystals in HSE06, plus any spin–orbit shift from r²SCAN in VASP, lined up by the atoms' potentials in each slab's middle, and followed to the interface along any field there.", "check_against_measurements": {"summary": "The valence offsets were compared with published measurements on 103 pairs, whatever face was measured, and the conduction offsets on 40, many of them derived from measured gaps. They were 0.91 and 0.93 eV off (root mean square). Half of the valence offsets were within 0.38 eV, but 19 missed by over 1 eV, and the worst by 3.9 eV. Sorted afterwards, those with a face that is said to be made neutral by a partly filled plane, or with a warning of a field, did no better than predicting no change, and those with a gap of over 6 eV were about 1.2 eV off. The work and the dipole are unchecked. About a fifth of the library was added after this comparison: most of its magnets, ordered alloys and semimetals, every crystal of over 24 atoms, and those with Pr, Nd or a noble gas.", "properties": {"valence offset": {"bar": "missed, with a mean error in a change of 0.92 eV, against a bar of 0.35 and 1.76 for predicting no change", "least_change_taken_as_resolved": "0.95 eV"}, "conduction offset": {"bar": "missed, with a mean error in a change of 0.70 eV, against a bar of 0.35 and 1.42 for predicting no change", "least_change_taken_as_resolved": "0.95 eV"}}}, "warnings": ["The 4f electrons of Nd are held in the core, as for a trivalent atom, by pslibrary's PAW files with an added f projector that was set by agreement with VASP.", "In real Nd₂O₂Se, 4f levels can lie inside this gap, which may then be narrower, and neither code has them.", "Nothing tests how far the two crystals would react in time, or whether this interface could be grown. Other faces, endings or oxygen contents can give very different values."], "substrate": {"formula": "Nd2O2Se", "space_group": "P-3m1", "lattice_lengths_A": [3.991, 3.991, 7.023], "face": "(0001)", "cells_in_the_ending": 1, "outer_planes_before_relaxing": "O, Nd at 0.6 Å, Se at 2.6 Å", "on_the_relaxed_bare_face": "each element's outermost atom lies at a depth of 0.0 Å for O, 0.6 Å for Nd and 2.6 Å for Se", "hse06_gap_eV": 2.98, "r2scan_rvv10_gap_without_spin_orbit_coupling_eV": 2.46, "spin_orbit_coupling_included": true, "bare_ionisation_energy_eV": 4.85, "bare_electron_affinity_eV": 1.87}, "film": {"formula": "ZnP2", "space_group": "P4_32_12", "lattice_lengths_A": [5.037, 5.037, 18.366], "face": "(001)", "cells_in_the_ending": 1, "outer_planes_before_relaxing": "ZnP, P₂ at 1.4 Å, ZnP at 2.7 Å", "on_the_relaxed_bare_face": "each element's outermost atom lies at a depth of 0.0 Å for P and 0.4 Å for Zn", "note": "The lattice lengths are the unstrained crystal's, and the bare levels the strained film's.", "hse06_gap_eV": 2.12, "r2scan_rvv10_gap_without_spin_orbit_coupling_eV": 1.59, "spin_orbit_coupling_included": true, "bare_ionisation_energy_eV": 5.37, "bare_electron_affinity_eV": 3.24}, "fit": "5 cells of ZnP₂(001) on 9 of Nd₂O₂Se(0001), with [110] along [1-100], in 124.1 Å² and 255 atoms; the film is strained by +0.8% and −3.0% in the plane and +0.8% along its normal", "values": {"valence_offset_eV": 0.48, "conduction_offset_eV": -0.38, "work_of_separation_J_per_m2": 0.74, "shortest_distance_across_A": 1.98, "interface_dipole_eV": 0.99, "alignment": "straddling (type I), with the lower conduction edge in ZnP₂ and the higher valence edge in ZnP₂"}, "standard_errors": {}, "definitions": {"valence_offset_eV": "The film's valence edge less the substrate's.", "conduction_offset_eV": "The film's conduction edge less the substrate's.", "work_of_separation_J_per_m2": "The energy to part the interface into two relaxed slabs, with the film still strained.", "shortest_distance_across_A": "The shortest distance between an atom of the substrate and one of the film.", "interface_dipole_eV": "How far joining raises the film's levels against the substrate's, from where a common vacuum level puts them."}, "search": ["the learned potential PET-MAD, with D3's dispersion, relaxed 32 placings, and has a work of separation of 0.78 J/m² for this one", "Nd₂O₂Se ends, before relaxing and in one cell of its face, in O, Nd at 0.6 Å, Se at 2.6 Å", "ZnP₂ ends, before relaxing and in one cell of its face, in ZnP, P₂ at 1.4 Å, ZnP at 2.7 Å", "ZnP₂ is chiral, and the search may have laid it in either hand", "the potential has no spin, and was given La in place of Nd"], "other_endings": [], "bonding": "shortest distance across 1.98 Å (Zn–O, the film's atom first); contacts within 1.17 times their covalent radii and 0.7 Å of both atoms' shortest: Zn–O 3.2 per nm² at 1.98–2.03 Å, P–Nd 7.3 per nm² at 3.18–3.59 Å, Zn–Nd 0.8 per nm² at 3.45 Å", "structure": {"cell_A": [[0.0, 6.912, 0.0], [-17.958, -3.456, 0.0], [0.0, 0.0, 51.84]], "symbols": "O Nd Se Nd O O Nd Se Nd O O Nd Se Nd O O Nd Se Nd O O Nd Se Nd O O Nd Se Nd O O Nd Se Nd O O Nd Se Nd O O Nd Se Nd O O Nd Se Nd O O Nd Se Nd O O Nd Se Nd O O Nd Se Nd O O Nd Se Nd O O Nd Se Nd O O Nd Se Nd O O Nd Se Nd O O Nd Se Nd O O Nd Se Nd O O Nd Se Nd O O Nd Se Nd O O Nd Se Nd O O Nd Se Nd O O Nd Se Nd O O Nd Se Nd O O Nd Se Nd O O Nd Se Nd O Zn P P P P Zn Zn P P P P Zn Zn P P P P Zn Zn P P P P Zn Zn P P P P Zn Zn P P P P Zn Zn P P P P Zn Zn P P P P Zn Zn P P P P Zn Zn P P P P Zn Zn P P P P Zn Zn P P P P Zn Zn P P P P Zn Zn P P P P Zn Zn P P P P Zn Zn P P P P Zn Zn P P P P Zn Zn P P P P Zn Zn P P P P Zn Zn P P P P Zn", "substrate_atoms": 135, "positions_from_the_learned_potential_A": [[-15.96, 2.3, 6.76], [-13.97, 1.15, 7.33], [-15.96, 0.0, 9.44], [-15.96, 2.3, 11.54], [-13.97, 1.15, 12.15], [-15.96, 2.3, 13.91], [-13.97, 1.15, 14.52], [-15.96, -0.0, 16.54], [-15.96, 2.3, 18.57], [-13.97, 1.15, 19.17], [-15.96, 2.3, 20.94], [-13.98, 1.15, 21.59], [-15.9, -0.03, 23.77], [-16.0, 2.13, 25.94], [-13.72, 0.95, 26.58], [-11.97, 2.3, 6.76], [-9.98, 1.15, 7.33], [-11.97, 0.0, 9.44], [-11.97, 2.3, 11.54], [-9.98, 1.15, 12.15], [-11.97, 2.3, 13.91], [-9.98, 1.15, 14.52], [-11.97, 0.0, 16.54], [-11.97, 2.3, 18.57], [-9.98, 1.15, 19.17], [-11.97, 2.3, 20.94], [-9.98, 1.15, 21.6], [-12.05, -0.0, 23.61], [-11.97, 2.37, 25.6], [-10.11, 1.24, 26.03], [-13.97, -1.15, 6.76], [-11.97, -2.3, 7.33], [-13.97, 3.46, 9.44], [-13.97, -1.15, 11.54], [-11.97, -2.3, 12.15], [-13.97, -1.15, 13.91], [-11.97, -2.3, 14.52], [-13.97, 3.46, 16.54], [-13.97, -1.15, 18.57], [-11.97, -2.3, 19.17], [-13.97, -1.15, 20.94], [-11.98, 4.6, 21.6], [-14.07, 3.43, 23.72], [-13.9, -1.29, 25.91], [-11.85, -2.23, 26.05], [-7.98, 2.3, 6.76], [-5.99, 1.15, 7.33], [-7.98, 0.0, 9.44], [-7.98, 2.3, 11.54], [-5.99, 1.15, 12.15], [-7.98, 2.3, 13.91], [-5.99, 1.15, 14.52], [-7.98, -0.0, 16.54], [-7.98, 2.3, 18.57], [-5.99, 1.15, 19.17], [-7.98, 2.3, 20.94], [-5.99, 1.16, 21.6], [-7.88, -0.02, 23.73], [-8.06, 2.17, 25.92], [-5.9, 0.9, 26.6], [-9.98, -1.15, 6.76], [-7.98, 4.61, 7.33], [-9.98, 3.46, 9.44], [-9.98, -1.15, 11.54], [-7.98, 4.61, 12.15], [-9.98, -1.15, 13.91], [-7.98, 4.61, 14.52], [-9.98, 3.46, 16.54], [-9.98, -1.15, 18.57], [-7.98, 4.61, 19.17], [-9.98, -1.15, 20.94], [-7.98, 4.61, 21.59], [-9.91, 3.46, 23.61], [-9.99, -1.08, 25.6], [-8.24, 4.43, 26.58], [-3.99, 2.3, 6.76], [-2.0, 1.15, 7.33], [-3.99, 0.0, 9.44], [-3.99, 2.3, 11.54], [-2.0, 1.15, 12.15], [-3.99, 2.3, 13.91], [-2.0, 1.15, 14.52], [-3.99, -0.0, 16.54], [-3.99, 2.3, 18.57], [-2.0, 1.15, 19.17], [-3.99, 2.3, 20.94], [-2.0, 1.15, 21.6], [-4.09, 0.0, 23.68], [-3.97, 2.33, 25.75], [-1.98, 1.34, 25.95], [-5.99, 5.76, 6.76], [-3.99, 4.61, 7.33], [-5.99, 3.46, 9.44], [-5.99, 5.76, 11.54], [-3.99, 4.61, 12.15], [-5.99, 5.76, 13.91], [-3.99, 4.61, 14.52], [-5.99, 3.46, 16.54], [-5.99, 5.76, 18.57], [-3.99, 4.61, 19.17], [-5.99, 5.76, 20.94], [-4.0, 4.61, 21.6], [-6.05, 3.42, 23.78], [-5.95, 5.58, 25.95], [-3.86, 4.63, 26.27], [-0.0, 2.3, 6.76], [-15.96, -2.3, 7.33], [-0.0, 0.0, 9.44], [0.0, 2.3, 11.54], [-15.96, -2.3, 12.15], [0.0, 2.3, 13.91], [-15.96, -2.3, 14.52], [0.0, 0.0, 16.54], [0.0, 2.3, 18.57], [-15.96, -2.3, 19.17], [0.0, 2.3, 20.94], [-15.96, -2.3, 21.59], [-17.86, 3.46, 23.67], [-0.01, 2.35, 25.73], [-16.04, -2.54, 26.58], [-2.0, 5.76, 6.76], [-0.0, 4.61, 7.33], [-2.0, 3.46, 9.44], [-2.0, 5.76, 11.54], [0.0, 4.61, 12.15], [-2.0, 5.76, 13.91], [0.0, 4.61, 14.52], [-2.0, 3.46, 16.54], [-2.0, 5.76, 18.57], [0.0, 4.61, 19.17], [-2.0, 5.76, 20.94], [-17.95, 1.16, 21.6], [-2.0, 3.49, 23.6], [-2.0, 5.86, 25.61], [-0.12, 4.65, 26.24], [-16.49, 1.37, 44.68], [-2.1, 3.66, 45.08], [-0.41, 3.91, 43.73], [-0.22, 0.47, 43.68], [-17.76, -1.25, 42.46], [-1.02, 5.66, 42.3], [-1.01, 2.1, 40.48], [-17.77, 2.11, 40.31], [-0.3, 0.36, 39.09], [-0.34, 3.84, 39.06], [-2.1, 4.3, 37.88], [-16.48, -0.26, 37.7], [-2.01, 3.2, 35.83], [-16.39, 0.86, 35.66], [-0.18, 3.85, 34.47], [-0.24, 0.37, 34.45], [-0.72, 5.58, 33.22], [-17.45, -1.35, 33.06], [-17.46, 2.2, 31.24], [-0.68, 2.14, 31.06], [-0.2, 0.46, 29.79], [-0.11, 3.88, 29.84], [-16.32, 0.15, 28.59], [-2.01, 4.68, 28.86], [-5.71, 4.83, 44.68], [-9.28, 3.66, 45.08], [-7.59, 3.91, 43.73], [-7.4, 0.47, 43.68], [-6.98, 2.2, 42.46], [-8.2, -1.25, 42.3], [-8.19, 2.1, 40.48], [-7.0, 5.56, 40.31], [-7.48, 0.36, 39.09], [-7.52, 3.84, 39.06], [-9.29, 4.3, 37.88], [-5.7, 3.19, 37.7], [-9.19, 3.2, 35.83], [-5.62, 4.31, 35.66], [-7.36, 3.85, 34.47], [-7.42, 0.37, 34.45], [-7.92, -1.34, 33.24], [-6.71, 2.11, 33.07], [-6.68, -1.25, 31.3], [-7.96, 2.22, 31.12], [-7.43, 0.49, 29.95], [-7.33, 3.93, 29.9], [-5.64, 3.6, 28.62], [-8.97, 4.69, 28.44], [-2.12, 1.37, 44.68], [-5.69, 0.2, 45.08], [-4.0, 0.45, 43.73], [-3.81, 3.93, 43.68], [-3.39, 5.66, 42.46], [-4.61, 2.21, 42.3], [-4.6, 5.56, 40.48], [-3.4, 2.11, 40.31], [-3.89, 3.82, 39.09], [-3.93, 0.38, 39.06], [-5.69, 0.85, 37.88], [-2.11, -0.26, 37.7], [-5.6, -0.25, 35.83], [-2.03, 0.86, 35.66], [-3.77, 0.4, 34.47], [-3.83, 3.82, 34.45], [-4.31, 2.11, 33.22], [-3.1, 5.56, 33.08], [-3.08, 2.15, 31.24], [-4.33, 5.65, 31.12], [-3.9, 3.91, 29.93], [-3.78, 0.43, 29.81], [-2.04, 0.06, 28.6], [-5.67, 1.18, 28.55], [-12.9, -2.09, 44.68], [-16.46, 3.66, 45.08], [-14.78, 3.91, 43.73], [-14.59, 0.47, 43.68], [-14.17, 2.2, 42.46], [-15.38, -1.25, 42.3], [-15.38, 2.1, 40.48], [-14.18, -1.35, 40.31], [-14.66, 0.36, 39.09], [-14.71, 3.84, 39.06], [-16.47, -2.61, 37.88], [-12.88, 3.19, 37.7], [-16.37, 3.2, 35.83], [-12.8, 4.31, 35.66], [-14.55, 3.85, 34.47], [-14.6, 0.37, 34.45], [-15.05, -1.34, 33.21], [-13.86, 2.11, 33.09], [-13.78, -1.25, 31.25], [-15.1, 2.2, 31.14], [-14.62, 0.48, 29.94], [-14.52, 3.92, 29.89], [-12.9, 3.63, 28.52], [-16.28, -2.26, 28.52], [-9.3, 1.37, 44.68], [-12.87, 0.2, 45.08], [-11.18, 0.45, 43.73], [-11.0, 3.93, 43.68], [-10.58, -1.25, 42.46], [-11.79, 2.21, 42.3], [-11.78, -1.35, 40.48], [-10.59, 2.11, 40.31], [-11.07, 3.82, 39.09], [-11.12, 0.38, 39.06], [-12.88, 0.85, 37.88], [-9.29, -0.26, 37.7], [-12.78, -0.25, 35.83], [-9.21, 0.86, 35.66], [-10.96, 0.4, 34.47], [-11.01, 3.82, 34.45], [-11.48, 2.12, 33.2], [-10.31, -1.34, 33.02], [-10.37, 2.26, 31.1], [-11.4, -1.21, 30.92], [-10.98, 4.0, 29.63], [-10.96, 0.52, 29.61], [-9.07, 0.19, 28.53], [-12.99, 1.21, 28.44]], "relaxed_positions_A": [[-15.96, 2.3, 6.76], [-13.97, 1.15, 7.33], [-15.96, 0.0, 9.44], [-15.96, 2.3, 11.54], [-13.97, 1.15, 12.15], [-15.96, 2.3, 13.91], [-13.97, 1.15, 14.52], [-15.96, 0.0, 16.54], [-15.96, 2.3, 18.57], [-13.97, 1.15, 19.17], [-15.96, 2.3, 20.94], [-13.97, 1.15, 21.54], [-15.9, -0.03, 23.67], [-16.02, 2.13, 25.8], [-13.74, 0.98, 26.4], [-11.97, 2.3, 6.76], [-9.98, 1.15, 7.33], [-11.97, 0.0, 9.44], [-11.97, 2.3, 11.54], [-9.98, 1.15, 12.15], [-11.97, 2.3, 13.91], [-9.98, 1.15, 14.52], [-11.97, 0.0, 16.54], [-11.97, 2.3, 18.57], [-9.98, 1.15, 19.17], [-11.97, 2.3, 20.94], [-9.98, 1.15, 21.54], [-12.04, -0.01, 23.51], [-11.97, 2.35, 25.44], [-10.11, 1.21, 25.89], [-13.97, -1.15, 6.76], [-11.97, -2.3, 7.33], [-13.97, 3.46, 9.44], [-13.97, -1.15, 11.54], [-11.97, -2.3, 12.15], [-13.97, -1.15, 13.91], [-11.97, -2.3, 14.52], [-13.97, 3.46, 16.54], [-13.97, -1.15, 18.57], [-11.97, -2.3, 19.17], [-13.97, -1.15, 20.94], [-11.97, 4.61, 21.54], [-14.06, 3.43, 23.62], [-13.89, -1.28, 25.75], [-11.86, -2.26, 25.9], [-7.98, 2.3, 6.76], [-5.99, 1.15, 7.33], [-7.98, 0.0, 9.44], [-7.98, 2.3, 11.54], [-5.99, 1.15, 12.15], [-7.98, 2.3, 13.91], [-5.99, 1.15, 14.52], [-7.98, 0.0, 16.54], [-7.98, 2.3, 18.57], [-5.99, 1.15, 19.17], [-7.98, 2.3, 20.94], [-5.99, 1.15, 21.54], [-7.89, -0.03, 23.63], [-8.08, 2.17, 25.75], [-5.91, 0.94, 26.41], [-9.98, -1.15, 6.76], [-7.98, 4.61, 7.33], [-9.98, 3.46, 9.44], [-9.98, -1.15, 11.54], [-7.98, 4.61, 12.15], [-9.98, -1.15, 13.91], [-7.98, 4.61, 14.52], [-9.98, 3.46, 16.54], [-9.98, -1.15, 18.57], [-7.98, 4.61, 19.17], [-9.98, -1.15, 20.94], [-7.98, 4.61, 21.54], [-9.92, 3.46, 23.51], [-10.0, -1.1, 25.45], [-8.23, 4.43, 26.39], [-3.99, 2.3, 6.76], [-2.0, 1.15, 7.33], [-3.99, 0.0, 9.44], [-3.99, 2.3, 11.54], [-2.0, 1.15, 12.15], [-3.99, 2.3, 13.91], [-2.0, 1.15, 14.52], [-3.99, 0.0, 16.54], [-3.99, 2.3, 18.57], [-2.0, 1.15, 19.17], [-3.99, 2.3, 20.94], [-2.0, 1.15, 21.55], [-4.07, -0.01, 23.57], [-3.96, 2.34, 25.56], [-1.99, 1.32, 25.86], [-5.99, 5.76, 6.76], [-3.99, 4.61, 7.33], [-5.99, 3.46, 9.44], [-5.99, 5.76, 11.54], [-3.99, 4.61, 12.15], [-5.99, 5.76, 13.91], [-3.99, 4.61, 14.52], [-5.99, 3.46, 16.54], [-5.99, 5.76, 18.57], [-3.99, 4.61, 19.17], [-5.99, 5.76, 20.94], [-3.99, 4.61, 21.54], [-6.05, 3.43, 23.68], [-5.94, 5.58, 25.82], [-3.86, 4.61, 26.11], [-0.0, 2.3, 6.76], [-15.96, -2.3, 7.33], [-0.0, 0.0, 9.44], [0.0, 2.3, 11.54], [-15.96, -2.3, 12.15], [0.0, 2.3, 13.91], [-15.96, -2.3, 14.52], [0.0, 0.0, 16.54], [0.0, 2.3, 18.57], [-15.96, -2.3, 19.17], [0.0, 2.3, 20.94], [-15.96, -2.31, 21.54], [-17.88, 3.45, 23.57], [-0.03, 2.35, 25.55], [-16.06, -2.51, 26.38], [-2.0, 5.76, 6.76], [-0.0, 4.61, 7.33], [-2.0, 3.46, 9.44], [-2.0, 5.76, 11.54], [0.0, 4.61, 12.15], [-2.0, 5.76, 13.91], [0.0, 4.61, 14.52], [-2.0, 3.46, 16.54], [-2.0, 5.76, 18.57], [0.0, 4.61, 19.17], [-2.0, 5.76, 20.94], [-17.96, 1.16, 21.54], [-2.0, 3.49, 23.5], [-2.0, 5.86, 25.49], [-0.13, 4.63, 26.09], [-16.47, 1.36, 44.55], [-2.08, 3.65, 44.95], [-0.4, 3.9, 43.6], [-0.21, 0.47, 43.55], [-17.74, -1.26, 42.33], [-1.0, 5.66, 42.17], [-1.0, 2.1, 40.35], [-17.76, 2.1, 40.17], [-0.28, 0.36, 38.95], [-0.33, 3.83, 38.92], [-2.09, 4.3, 37.74], [-16.46, -0.27, 37.57], [-1.99, 3.2, 35.7], [-16.38, 0.85, 35.52], [-0.17, 3.85, 34.34], [-0.22, 0.36, 34.32], [-0.7, 5.57, 33.08], [-17.42, -1.36, 32.92], [-17.43, 2.22, 31.11], [-0.65, 2.16, 30.9], [-0.2, 0.46, 29.63], [-0.08, 3.9, 29.68], [-16.29, 0.22, 28.42], [-2.01, 4.68, 28.72], [-5.7, 4.82, 44.55], [-9.27, 3.65, 44.95], [-7.58, 3.9, 43.6], [-7.39, 0.47, 43.55], [-6.97, 2.2, 42.33], [-8.19, -1.26, 42.17], [-8.18, 2.1, 40.35], [-6.98, 5.56, 40.17], [-7.47, 0.36, 38.95], [-7.51, 3.83, 38.92], [-9.27, 4.3, 37.74], [-5.69, 3.19, 37.57], [-9.18, 3.2, 35.7], [-5.6, 4.31, 35.52], [-7.35, 3.85, 34.34], [-7.4, 0.36, 34.32], [-7.9, -1.35, 33.1], [-6.68, 2.11, 32.93], [-6.67, -1.22, 31.16], [-7.93, 2.24, 30.97], [-7.4, 0.52, 29.79], [-7.34, 3.96, 29.74], [-5.65, 3.67, 28.43], [-8.96, 4.72, 28.26], [-2.11, 1.36, 44.55], [-5.67, 0.2, 44.95], [-3.99, 0.45, 43.6], [-3.8, 3.92, 43.55], [-3.38, 5.65, 42.33], [-4.59, 2.2, 42.17], [-4.59, 5.55, 40.35], [-3.39, 2.1, 40.17], [-3.87, 3.81, 38.95], [-3.92, 0.38, 38.92], [-5.68, 0.84, 37.74], [-2.1, -0.27, 37.57], [-5.59, -0.26, 35.7], [-2.01, 0.85, 35.52], [-3.76, 0.39, 34.34], [-3.81, 3.82, 34.32], [-4.28, 2.11, 33.08], [-3.08, 5.56, 32.93], [-3.06, 2.17, 31.08], [-4.31, 5.68, 30.97], [-3.92, 3.93, 29.77], [-3.78, 0.46, 29.64], [-2.03, 0.07, 28.46], [-5.66, 1.23, 28.36], [-12.88, -2.09, 44.55], [-16.45, 3.65, 44.95], [-14.76, 3.9, 43.6], [-14.57, 0.47, 43.55], [-14.15, 2.2, 42.33], [-15.37, -1.26, 42.17], [-15.36, 2.1, 40.35], [-14.16, -1.36, 40.17], [-14.65, 0.36, 38.95], [-14.69, 3.83, 38.92], [-16.45, -2.62, 37.74], [-12.87, 3.19, 37.57], [-16.36, 3.2, 35.7], [-12.79, 4.31, 35.52], [-14.53, 3.85, 34.34], [-14.59, 0.36, 34.32], [-15.03, -1.35, 33.07], [-13.83, 2.1, 32.95], [-13.75, -1.23, 31.11], [-15.06, 2.23, 31.0], [-14.59, 0.51, 29.78], [-14.54, 3.95, 29.74], [-12.92, 3.69, 28.36], [-16.29, -2.23, 28.33], [-9.29, 1.36, 44.55], [-12.86, 0.2, 44.95], [-11.17, 0.45, 43.6], [-10.98, 3.92, 43.55], [-10.56, -1.26, 42.33], [-11.78, 2.2, 42.17], [-11.77, -1.36, 40.35], [-10.57, 2.1, 40.17], [-11.06, 3.81, 38.95], [-11.1, 0.38, 38.92], [-12.86, 0.84, 37.74], [-9.28, -0.27, 37.57], [-12.77, -0.26, 35.7], [-9.2, 0.85, 35.52], [-10.94, 0.39, 34.34], [-11.0, 3.82, 34.32], [-11.46, 2.11, 33.05], [-10.29, -1.35, 32.87], [-10.35, 2.27, 30.95], [-11.37, -1.19, 30.75], [-11.0, 4.02, 29.46], [-10.93, 0.55, 29.44], [-9.04, 0.25, 28.36], [-12.99, 1.25, 28.27]], "largest_force_eV_per_A": 0.058}, "run_times": ["structure search with the learned potential PET-MAD and D3 (255 atoms): 477 s on 16 vCPUs (AMD EPYC).", "r²SCAN+rVV10 potentials and edges of a bulk crystal in our DFT code, 2 runs (5 to 24 atoms): 5 to 7 s each on 16 vCPUs (AMD EPYC).", "HSE06 band edges of a bulk crystal in our DFT code (5 atoms): 28 s on 16 vCPUs (AMD EPYC).", "HSE06 band edges of a bulk crystal in our DFT code (24 atoms): 18 s on 60 vCPUs (AMD EPYC).", "r²SCAN+rVV10 relaxation of a slab in our DFT code (255 atoms): 1,917 s on 60 vCPUs (Intel Xeon).", "r²SCAN+rVV10 single point of a slab in our DFT code (255 atoms): 470 s on 60 vCPUs (Intel Xeon).", "r²SCAN+rVV10 relaxation of a slab in our DFT code, 2 runs (120 to 135 atoms): 121 to 788 s each on 16 vCPUs (AMD EPYC, Intel Xeon).", "r²SCAN+rVV10 single point of a slab in our DFT code, 2 runs (120 to 135 atoms): 105 to 173 s each on 16 vCPUs (AMD EPYC, Intel Xeon)."]}